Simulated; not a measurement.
{"formula": "La4Pd9Al24", "space_group": "P-1", "property": "orbital make-up of the electronic states", "method": {"name": "r²SCAN, with Löwdin's projections of the states", "program": "our DFT code", "known_error": "In our tests on 61 crystals, our DFT code and VASP agreed within 0.05 eV on a centre and 1 point on a share nine times in ten, but another choice of orbitals often changes a share by 10 to 60% of itself, and typically moves a centre by 0.1 eV, or by 0.3 for an early metal's d and 0.7 for a metal's p."}, "notes": ["Our DFT code projects the states on free atoms' orbitals, made orthogonal by Löwdin's method, and our own script averages over energy, so counts and shares are approximate.", "A shell's centre is the mean energy of the middle 80% of its filled states, over all its element's atoms, and its marks are the means around their 10% and 90% points. Its count includes its share of the bonds, so a formally empty shell has one too.", "Energies are from the Fermi level, and states are counted down to −12 eV, or −17 for La 5d and Al 3p. A shell may have gaps between its marks, so its centre is a mean and needn't be a level. Weight in a distant band can pull a mark far out, and the centre too.", "Densities of states are of both spins, and are converged to about 5%, except beside narrow peaks and in dips. Those at the Fermi level are averaged over about 0.1 eV, so beside a steep edge they take in its tail.", "The rest of the states lies in shells that aren't named, such as most elements' outer s, or in no orbital, as between the atoms. Most metals' empty p shells aren't projected on, so their neighbours' counts and shares take in part of that weight.", "The d shell of La is wide enough to take in part of the neighbours' states, so its weight in the filled states and at the Fermi level can be too high.", "The f shell of La is empty in the free atom, so its count is mixed in from other states, and its weight in the filled states and at the Fermi level depends much on the projection."], "structure": {"cell": {"a": 7.605, "b": 7.604, "c": 13.364, "alpha": 84.61, "beta": 79.08, "gamma": 60.19}, "sites": [["La", "2i", 0.0625, 0.3322, 0.8078], ["La", "2i", 0.2681, 0.9985, 0.1921], ["Pd", "1a", 0, 0, 0], ["Pd", "2i", 0.1164, 0.0051, 0.6351], ["Pd", "2i", 0.2064, 0.333, 0.3649], ["Pd", "2i", 0.329, 0.329, 0.0002], ["Pd", "2i", 0.4542, 0.3276, 0.6357], ["Al", "2i", 0.0214, 0.6665, 0.9475], ["Al", "2i", 0.1232, 0.6655, 0.6619], ["Al", "2i", 0.1469, 0.3333, 0.5582], ["Al", "2i", 0.186, 1.0002, 0.4418], ["Al", "2i", 0.1974, 0.8646, 0.8136], ["Al", "2i", 0.2314, 0.6563, 0.3389], ["Al", "2i", 0.3222, 0.6646, 0.0396], ["Al", "2i", 0.3511, 0.996, 0.9473], ["Al", "2i", 0.3978, 0.463, 0.816], ["Al", "2i", 0.4019, 0.3366, 0.1844], ["Al", "2i", 0.4465, 0.9902, 0.6623], ["Al", "2i", 0.4801, 0.6666, 0.5589]], "relaxed_in": "r²SCAN", "starting_structure": "a guess, made by putting other elements into another crystal's structure, and relaxing or resizing it with learned potentials"}, "values": {"filled_shells": {"La 5d": {"electrons_per_atom": 2.6, "centre_eV": -2.32, "lower_mark_eV": -6.1, "upper_mark_eV": -0.4}, "La 4f": {"electrons_per_atom": 0.1, "centre_eV": -1.89, "lower_mark_eV": -5.0, "upper_mark_eV": -0.3}, "Pd 4d": {"electrons_per_atom": 9.2, "centre_eV": -4.2, "lower_mark_eV": -5.5, "upper_mark_eV": -2.8}, "Al 3p": {"electrons_per_atom": 2.1, "centre_eV": -3.37, "lower_mark_eV": -7.6, "upper_mark_eV": -0.7}}, "states_at_the_fermi_level_per_eV_per_atom": 0.21, "mean_states_per_eV_per_atom_in_ranges_from_the_fermi_level": {"−1.5 to 0 eV": 0.44, "−0.3 to 0 eV": 0.25, "0 to 0.3 eV": 0.17, "0 to 1.5 eV": 0.26}, "shares_at_the_fermi_level_percent": {"Al 3p": 52, "La 5d": 23, "Pd 4d": 10, "La 4f": 2, "the rest": 13}, "states_at_the_fermi_level_per_eV_per_atom_of_its_element": {"La 5d": 0.43, "La 4f": 0.044, "Pd 4d": 0.083, "Al 3p": 0.17}}, "ground_state": {"method": "r²SCAN", "program": "our DFT code", "energy_above_hull_meV_per_atom": 0, "magnetic_order": "none"}, "notes_on_the_results": {"notes": ["Within 1.5 eV of the Fermi level the density of states, per eV and atom and averaged over about 0.1 eV, is highest (0.65) at the upper end of that range. Within 1.5 eV of the Fermi level it is lowest (0.097) at +0.55 eV."]}, "run_times": {"this_property": ["Our DFT code, r²SCAN single point with density of states (37 atoms, 108 k-points, 500-point k-mesh for the density of states): 5.1 min on 16 vCPUs (AMD EPYC)."]}}